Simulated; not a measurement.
{"property": "local vibrational modes of a defect", "host": "wurtzite ZnO", "formula": "ZnO", "defect": "N on a site of O paired with a vacancy of Zn", "symbol": "N_O–v_Zn", "charge": "-2", "space_group_of_the_host": "P6_3mc", "series": ["Local modes of N on a site of O paired with another defect, in wurtzite ZnO", "Local modes of N_O–v_Zn in wurtzite ZnO, by charge", "Local modes of N_O–v_Zn(-2) across hosts"], "method": "Every value is calculated by DFT, and not measured, in the plane-wave PAW program VASP 6.6.1, and is in the meta-GGA r²SCAN unless it's under another method's name. The cell has 72 sites, on the lattice of r²SCAN in our DFT code, with one mean-value k-point, a cutoff of 500 eV and the PAW files N_GW_new, O_GW_new and Zn_GW. Its charge has a uniform background, and its forces no correction for that. Each run began with a rough one in PBEsol, from neutral atoms, whose mismatch in charge can set off a BRMIX warning there. The form and spin that it starts from were the lowest at this charge in HSE06, in a search of many sites, shapes and spins in our DFT code, on an earlier build, in which this charge is stable for some Fermi levels. That leaves out states whose carrier spreads into the host's bands. Such a search misses a lower form in about 4% of cases. r²SCAN relaxed that start, and moved the light atom (N#1) by ±0.02 Å along three axes. The other force constants began as the perfect supercell's in r²SCAN, with guessed springs for new bonds. Those that a local mode needs were then calculated, by further moves along it, until at least 95% of it lay along calculated moves. That analysis is by our own code. To compare methods, the screened hybrid HSE06 and the GGAs PBEsol and RPBE were each set to relax the defect in that cell, and to move it there along the highest of those modes, up to three (only the highest of a degenerate set), allowing for a small change in their shape. All keep that one lattice. Each method's own would change its values. There is no dispersion term, spin–orbit coupling, temperature or zero-point expansion of the lattice.", "lab_check": "For modes of heavier atoms, r²SCAN passed a check against 45 measured lines in semiconductors, with none in an oxide. It found no mode for one. Its harmonic values of the rest were 2.0% off on average and 9% at worst, and its changes between defects in one host were 8% off, with the right sign in 269 of the 270 that were over 3%. HSE06 was about 2% off, and PBEsol and RPBE 3 to 4% too low. Over both H and heavier atoms, 45 isotope shifts were 4.6% off. Most of the measured lines were read in abstracts, reviews and tables, and no mode in a gap of the host's bands was among them.", "known_error": "In 95 defects in oxides, nitrides and other crystals with wide gaps, a cell of about twice this size changed local modes by 0.5% on average and 2.6% at most, but for one that relaxed otherwise. A 2×2×2 k-mesh changed those of about 120 defects by 0.2% on average and 3% at most. Harder PAW files at 950 eV changed 115 defects' modes by 0.5% on average and 7% at most. Moving every atom changed three defects' by at most 0.2%. A mode near a band's edge can count as local in one cell and not in another, and one can be missed if it's weakly localised, above all in a gap, or if it lies mostly on a displaced neighbour. Under 1,000 cm⁻¹ HSE06's values, which come from its forces, are now and then rough. ", "definitions": "A local mode here lies outside the perfect crystal's phonon bands (over 1% above their top, or in a gap and 2.5% clear of them), and has at least 30% of its kinetic energy on the light atoms and their neighbours. The defect's other atoms may have modes of their own, which are given apart, and only where they were calculated and lie over 2% above the bands. The point group is that of the atoms within about 3 Å of the defect, to 0.05 Å. Modes that it makes degenerate are given as one, at their mean, since the cell's shape and its k-points can split them, and can lower the point group too. Wavenumbers are harmonic unless they're called anharmonic, and are for each element's commonest isotope. Whether a mode shows in infrared absorption or Raman scattering isn't calculated. A light atom's force constants and own wavenumbers are with every other atom held, along its three principal axes, and aren't lines of a spectrum. Its quartiles are those of the wavenumbers among which its kinetic energy along that axis is shared once all atoms move. Inside the host's bands these are rough, since they rest mostly on the perfect crystal's force constants, and are no sharp lines. A small v is a vacancy.", "structure_in_r²SCAN": {"shape": "One N lies on a 4-fold site of O, with 3 Zn at 1.90 Å. A 4-fold site of Zn is empty, 2.19 Å from the N.", "point_group": "Cs", "atoms_Å": {"N#1": "0.000 0.000 0.000", "Zn#2": "-1.622 0.674 0.725", "Zn#3": "1.621 0.673 0.728", "Zn#4": "-0.003 -0.304 -1.880", "O#5": "1.751 -3.086 0.010"}, "largest_force_left_eV/Å": 0.008}, "electrons_in_r²SCAN": {"net_spin_μB": 1, "moments_in_the_atoms'_spheres_μB": {"N#1": 0.63}, "least_gap_within_one_spin_at_the_k_point_eV": 1.95, "energies_of_other_net_spins_above_it_unrelaxed_eV": {"3 μB": 2.16}}, "top_of_the_host's_phonon_bands_in_r²SCAN": "584 cm⁻¹, from the force constants of a perfect cell of 140 sites. Those lack the long-range field of the longest longitudinal optical waves, which may lie higher, or in a gap. Without that field a gap among the optical bands can also close, and a mode in it then isn't listed.", "local_modes": [{"r²SCAN_wavenumber_cm⁻¹": 661, "degeneracy": 1, "lies": "13% above the host's phonon bands", "shares_of_its_kinetic_energy": {"N#1": 0.86, "Zn#3": 0.04, "Zn#2": 0.04}, "moves_for_a_longest_of_1": {"N#1": "-1.00 -0.02 -0.04", "Zn#2": "0.09 -0.03 -0.04", "Zn#3": "0.09 0.04 0.04"}, "changes_of_bonds_with_those_moves": {"N#1–Zn#3": 0.98, "N#1–Zn#2": -0.93}, "direction_of_N#1's_move": "88° from the c axis", "isotopes_in_r²SCAN": [{"change": "¹⁵N in place of ¹⁴N at N#1", "wavenumber_cm⁻¹": 642, "shift_cm⁻¹": -19.1}], "by_method_cm⁻¹": {"r²SCAN": 661, "HSE06": 664, "PBEsol": 652, "RPBE": 655}, "methods'_range_as_%_of_their_mean": 1.8}, {"r²SCAN_wavenumber_cm⁻¹": 646, "degeneracy": 1, "lies": "11% above the host's phonon bands", "motion": "It mainly stretches Zn#4–N#1.", "shares_of_its_kinetic_energy": {"N#1": 0.85, "Zn#4": 0.06}, "moves_for_a_longest_of_1": {"N#1": "-0.04 0.35 0.94", "Zn#2": "0.06 -0.02 -0.02", "Zn#3": "-0.05 -0.02 -0.02", "Zn#4": "0.00 -0.03 -0.12"}, "changes_of_bonds_with_those_moves": {"N#1–Zn#3": -0.5, "N#1–Zn#2": -0.59, "N#1–Zn#4": 1.1}, "direction_of_N#1's_move": "21° from the c axis", "isotopes_in_r²SCAN": [{"change": "¹⁵N in place of ¹⁴N at N#1", "wavenumber_cm⁻¹": 628, "shift_cm⁻¹": -18.4}], "by_method_cm⁻¹": {"r²SCAN": 646, "HSE06": 647, "PBEsol": 636, "RPBE": 641}, "methods'_range_as_%_of_their_mean": 1.8}, {"r²SCAN_wavenumber_cm⁻¹": 316, "degeneracy": 1, "lies": "in the gap between the host's phonon bands, from 269 to 379 cm⁻¹", "shares_of_its_kinetic_energy": {"N#1": 0.35, "Zn#2": 0.09, "Zn#3": 0.09, "Zn#4": 0.08, "O#5": 0.07}, "moves_for_a_longest_of_1": {"N#1": "0.00 -0.92 0.38", "Zn#2": "-0.18 0.15 0.05", "Zn#3": "0.17 0.15 0.05", "Zn#4": "0.00 0.05 -0.22", "O#5": "0.34 -0.19 -0.14"}, "changes_of_bonds_with_those_moves": {"N#1–Zn#3": 0.4, "N#1–Zn#2": 0.4, "N#1–Zn#4": 0.44}, "direction_of_N#1's_move": "67° from the c axis", "isotopes_in_r²SCAN": [{"change": "¹⁵N in place of ¹⁴N at N#1", "wavenumber_cm⁻¹": 312, "shift_cm⁻¹": -4.0}], "by_method_cm⁻¹": {"r²SCAN": 316, "HSE06": 318, "PBEsol": 307, "RPBE": 322}, "methods'_range_as_%_of_their_mean": 4.9}], "light_atoms_in_r²SCAN": [{"atom": "N#1", "neighbours_Å": {"Zn#3": 1.9, "Zn#2": 1.9, "Zn#4": 1.905}, "principal_axes": [{"axis": "-1.00 -0.01 -0.04", "force_constant_eV/Å²": 20.0, "own_wavenumber_cm⁻¹": 623, "quartiles_cm⁻¹": [660, 660, 660]}, {"axis": "-0.04 0.35 0.93", "force_constant_eV/Å²": 18.9, "own_wavenumber_cm⁻¹": 606, "quartiles_cm⁻¹": [650, 650, 650]}, {"axis": "0.00 -0.94 0.35", "force_constant_eV/Å²": 4.73, "own_wavenumber_cm⁻¹": 303, "quartiles_cm⁻¹": [190, 320, 350]}]}], "bonds_by_method_Å": {"mean from N#1 to Zn#3, Zn#2 and Zn#4": {"r²SCAN": 1.901, "HSE06": 1.909, "PBEsol": 1.889, "RPBE": 1.897}}, "host_crystal": {"primitive_cell_Å": ["3.2354 0.0000 0.0000", "-1.6177 2.8020 0.0000", "0.0000 0.0000 5.2115"], "supercell_matrices": {"72 sites": [[-1, -3, -1], [1, 3, -1], [3, 0, -1]]}}, "run_times": ["r²SCAN relaxation, force constants and local modes, in VASP, in the small cell (71 atoms): 4,437 s on 16 vCPUs (AMD EPYC).", "HSE06 relaxation and displacements, in VASP, in the small cell (71 atoms): 5,582 s on 32 vCPUs (Intel Xeon).", "PBEsol relaxation and displacements, in VASP, in the small cell (71 atoms): 912 s on 16 vCPUs (AMD EPYC).", "RPBE relaxation and displacements, in VASP, in the small cell (71 atoms): 2,031 s on 16 vCPUs (Intel Xeon).", "r²SCAN single point at another spin, in VASP, in the small cell (71 atoms): 313 s on 16 vCPUs (AMD EPYC)."]}